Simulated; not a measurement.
{"material": "amorphous La₅₅Si₃₅Ti₁₀ oxide", "family": "silicate, aluminate and oxynitride glasses", "design": {"Al": 0, "Mg": 0, "Sr": 0, "La": 55, "Y": 0, "Sc": 0, "Ta": 0, "Ti": 10, "nitrogen": 0}, "nominal_atomic_percent": {"La": 20.18, "Si": 12.84, "Ti": 3.67, "O": 63.3}, "method": "One small cell of this glass, which a learned potential quenched from the melt. r²SCAN in the DFT code relaxed the atoms without spin, in a cell whose volume the potential had set, and HSE06 was run on the result. A gap lies between a cell's highest filled and lowest empty levels at Γ, so tail and defect states count. The formation energy is from the elements' crystals and O₂ and N₂ molecules, with no correction. The quench is many orders of magnitude faster than any real melt's, and the glass has no hydrogen or pores, so a deposited film may be denser or lighter. This composition may crystallise or unmix when it is really melted.", "check_against_measurements": "None of these values has been checked against measurements.", "atoms_in_the_cell": {"La": 16, "O": 50, "Si": 10, "Ti": 3}, "shows_crystalline_order": false, "formation_energy_ev_per_atom": -3.433, "r2scan_gap_ev": 3.768, "hse06_gap_ev": 4.989, "relaxation": {"converged": true, "steps": 9, "energy_change_ev": -0.136, "largest_force_left_ev_per_angstrom": 0.041}, "structure_from_the_learned_potential": {"cubic_cell_side_angstrom": 10.523, "positions_angstrom": {"La": [[7.039, 8.594, 2.023], [0.981, 2.461, 4.439], [4.755, 1.314, 6.954], [3.51, 9.895, 3.575], [7.61, 1.879, 3.651], [9.566, 8.488, 9.024], [0.87, 6.196, 4.568], [9.79, 9.514, 5.185], [8.411, 4.961, 7.531], [3.322, 8.278, 10.425], [5.187, 7.763, 7.033], [8.548, 4.926, 1.66], [4.785, 5.798, 3.642], [2.476, 1.589, 0.565], [4.215, 4.496, 9.691], [9.195, 1.821, 10.035]], "O": [[5.497, 3.447, 3.4], [1.949, 1.672, 6.644], [1.176, 4.346, 5.856], [3.534, 3.184, 5.159], [1.056, 0.061, 3.878], [9.096, 7.227, 1.07], [4.953, 8.09, 3.243], [7.729, 8.413, 4.734], [4.725, 2.673, 0.604], [0.137, 9.138, 0.574], [1.006, 6.983, 10.405], [7.035, 1.546, 6.135], [2.475, 4.77, 3.218], [7.535, 7.197, 8.666], [4.919, 1.086, 4.52], [4.289, 3.533, 7.646], [2.929, 7.958, 8.057], [5.477, 9.221, 0.126], [10.191, 6.236, 8.218], [6.732, 4.803, 9.234], [3.172, 0.69, 8.815], [8.799, 2.572, 7.795], [9.469, 1.388, 5.392], [6.623, 6.47, 0.748], [3.498, 9.479, 6.071], [7.466, 2.774, 1.043], [2.169, 4.853, 8.391], [4.999, 6.735, 9.194], [6.582, 6.197, 5.865], [8.912, 10.393, 7.381], [9.003, 10.242, 2.903], [0.264, 1.343, 1.424], [9.168, 6.283, 5.391], [0.501, 8.18, 2.816], [9.252, 3.48, 3.353], [1.999, 4.161, 0.497], [0.586, 5.883, 1.993], [1.189, 9.877, 7.652], [3.347, 6.246, 1.285], [3.561, 5.921, 5.817], [9.814, 4.249, 9.968], [2.639, 9.955, 1.42], [6.333, 1.191, 9.795], [0.779, 1.525, 9.167], [1.203, 8.107, 5.852], [7.309, 6.229, 3.341], [7.953, 9.786, 10.086], [3.074, 1.928, 2.946], [6.199, 0.735, 1.96], [5.889, 9.785, 8.086]], "Si": [[6.116, 1.86, 0.792], [4.286, 2.474, 3.898], [6.547, 6.379, 9.676], [2.233, 8.823, 6.891], [7.717, 6.784, 4.822], [8.521, 1.339, 6.76], [6.409, 10.054, 9.605], [1.735, 0.904, 8.028], [2.115, 5.248, 1.708], [0.158, 7.528, 1.297]], "Ti": [[0.19, 10.208, 2.215], [0.7, 5.319, 9.42], [2.932, 4.381, 6.573]]}}, "structure_relaxed_by_dft": {"cubic_cell_side_angstrom": 10.523, "positions_angstrom": {"La": [[7.04, 8.601, 2.04], [0.965, 2.464, 4.408], [4.751, 1.291, 6.965], [3.45, 9.892, 3.598], [7.616, 1.884, 3.651], [9.585, 8.546, 9.049], [0.908, 6.18, 4.581], [9.808, 9.481, 5.164], [8.409, 5.001, 7.567], [3.341, 8.273, 10.462], [5.205, 7.781, 7.064], [8.551, 4.933, 1.67], [4.77, 5.777, 3.54], [2.484, 1.584, 0.572], [4.188, 4.473, 9.69], [9.198, 1.874, 9.989]], "O": [[5.491, 3.391, 3.382], [2.006, 1.639, 6.663], [1.169, 4.318, 5.871], [3.558, 3.186, 5.157], [1.021, 0.055, 3.868], [9.069, 7.24, 1.106], [4.895, 8.067, 3.19], [7.688, 8.427, 4.671], [4.738, 2.675, 0.6], [0.11, 9.139, 0.596], [0.982, 7.002, 10.404], [7.047, 1.569, 6.126], [2.395, 4.705, 3.203], [7.56, 7.208, 8.743], [4.907, 1.047, 4.542], [4.287, 3.533, 7.649], [2.934, 7.936, 8.075], [5.507, 9.223, 0.116], [10.228, 6.304, 8.155], [6.754, 4.816, 9.269], [3.181, 0.664, 8.845], [8.82, 2.596, 7.747], [9.475, 1.369, 5.362], [6.561, 6.469, 0.799], [3.552, 9.475, 6.132], [7.476, 2.776, 1.073], [2.164, 4.891, 8.371], [5.009, 6.728, 9.206], [6.624, 6.23, 5.91], [8.907, 10.416, 7.38], [8.987, 10.224, 2.903], [0.232, 1.351, 1.428], [9.188, 6.375, 5.365], [0.548, 8.18, 2.81], [9.288, 3.495, 3.366], [1.965, 4.141, 0.483], [0.538, 5.87, 1.975], [1.2, 9.852, 7.653], [3.295, 6.211, 1.319], [3.498, 5.9, 5.767], [9.817, 4.301, 9.89], [2.642, 9.963, 1.405], [6.353, 1.2, 9.803], [0.768, 1.458, 9.168], [1.285, 8.139, 5.797], [7.288, 6.192, 3.372], [7.976, 9.825, 10.103], [3.078, 1.886, 2.96], [6.193, 0.726, 1.96], [5.938, 9.799, 8.084]], "Si": [[6.125, 1.864, 0.805], [4.292, 2.432, 3.912], [6.547, 6.379, 9.718], [2.262, 8.812, 6.904], [7.713, 6.805, 4.824], [8.536, 1.352, 6.732], [6.433, 10.068, 9.607], [1.759, 0.868, 8.043], [2.054, 5.205, 1.702], [0.138, 7.528, 1.325]], "Ti": [[0.164, 10.229, 2.2], [0.7, 5.389, 9.368], [2.928, 4.36, 6.554]]}}, "run_times": ["a learned potential's quench at 7 K/ps in LAMMPS, 4 melts to a run, 4 runs (398 to 403 atoms): 2,834 to 3,380 s each on 4 vCPUs (AMD EPYC, Intel Xeon).", "a learned potential's quench of 6 small cells in LAMMPS (79 atoms): 207 s on 4 vCPUs (AMD EPYC).", "r²SCAN relaxation, 6 runs (79 to 82 atoms): 39 to 89 s each on 16 vCPUs (AMD EPYC, Intel Xeon).", "r²SCAN single point, 6 runs (79 to 82 atoms): 6 to 29 s each on 16 vCPUs (AMD EPYC, Intel Xeon).", "HSE06 single point, 6 runs (79 to 82 atoms): 14 to 40 s each on 16 vCPUs (AMD EPYC, Intel Xeon)."]}